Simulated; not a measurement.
{"formula": "BaTa(BF4)F6", "space_group": "P2/c", "property": "band gap", "method": {"name": "HSE06, without phonons or spin–orbit coupling, but for the values that name the coupling", "program": "dft", "known_error": "We have no test on such crystals, and in our tests on other compounds of early transition metals HSE06 was usually wider than the measured gap, mostly an edge of absorption, by 0.4 to 1.0 eV."}, "notes": ["The change that spin–orbit coupling makes to the gap is from HSE06 made self-consistent with it.", "HSE06's band edges weren't searched for again with the coupling, so its gap with that may really be narrower.", "Coordinates of k are in the reciprocal axes of the conventional cell."], "caution": "The crystal's structure or ground state is in some doubt; see the notes after the results.", "values": {"band_gap_eV": 8.25, "gap_type": "direct", "valence_top_at": "zone-boundary point k = (0.5, 0, 0)", "conduction_bottom_at": "zone-boundary point k = (0.5, 0, 0)", "least_direct_gap_eV": 8.25, "band_gap_with_spin_orbit_eV": 8.15, "least_direct_gap_with_spin_orbit_eV": 8.15}, "structure": {"cell": {"a": 8.903, "b": 9.073, "c": 10.365, "beta": 91.16}, "sites": [["Ba", "4g", 0.2424, 0.1958, 0.0248], ["Ta", "4g", 0.26, 0.3157, 0.4523], ["B", "2e", 0, 0.9368, 0.25], ["B", "2f", 0.5, 0.948, 0.25], ["F", "4g", 0.0423, 0.0263, 0.1463], ["F", "4g", 0.0469, 0.3088, 0.4763], ["F", "4g", 0.1202, 0.1516, 0.7902], ["F", "4g", 0.2206, 0.3039, 0.2686], ["F", "4g", 0.2519, 0.4737, 0.9334], ["F", "4g", 0.2652, 0.1063, 0.467], ["F", "4g", 0.2943, 0.3458, 0.6283], ["F", "4g", 0.3817, 0.038, 0.2062], ["F", "4g", 0.452, 0.14, 0.8518], ["F", "4g", 0.4708, 0.3141, 0.4198]], "relaxed_in": "r²SCAN", "starting_structure": "a guess, made by putting other elements into another crystal's structure, and relaxing or resizing it with learned potentials"}, "ground_state": {"method": "r²SCAN", "program": "dft", "energy_above_hull_meV_per_atom": 0, "band_gap_eV": 6.66, "band_gap_with_spin_orbit_eV": 6.55, "magnetic_order": "none"}, "notes_on_the_results": {"notes": ["The valence bands are as high at a point near k = (0.17, 0.5, −0.5), to within 0.01 eV.", "The remaining notes are on the crystal's structure and ground state.", "The crystal's relaxation began in space group P-1 with 52 atoms in the primitive cell, and ended within 0.03 Å of the higher symmetry of space group P2/c.", "The ground state's band edges weren't searched for again with spin–orbit coupling, so its gap with that may be too wide."]}, "run_times": {"this_property": ["HSE06 single point with band energies, 2 runs (52 atoms): 28 s (4 k-points, bands at 3 k-points) and 48 s (8 k-points, bands at 6 k-points) on 32 vCPUs (AMD EPYC).", "HSE06+SOC single point with band energies (52 atoms, 4 k-points, bands at 3 k-points): 3.8 min on 32 vCPUs (AMD EPYC).", "Together these used 2.7 vCPU-hours."]}}